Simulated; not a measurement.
{"property": "local vibrational modes of a defect", "host": "θ-Al₂O₃", "formula": "Al2O3", "defect": "N on a site of O paired with Si on a site of Al", "symbol": "N_O–Si_Al", "charge": "+1", "space_group_of_the_host": "C2/m", "series": ["Local modes of N on a site of O paired with another defect, in θ-Al₂O₃", "Local modes of N_O–Si_Al in θ-Al₂O₃, by charge", "Local modes of N_O–Si_Al(+1) across hosts"], "method": "Every value is calculated by DFT, and not measured, in the plane-wave PAW program VASP 6.6.1, and is in the meta-GGA r²SCAN unless it's under another method's name. The cell has 100 sites, on the lattice of r²SCAN in our DFT code, with one mean-value k-point, a cutoff of 500 eV and the PAW files Al, N_GW_new, O_GW_new and Si. Its charge has a uniform background, and its forces no correction for that. Each run began with a rough one in PBEsol, from neutral atoms, whose mismatch in charge can set off a BRMIX warning there. The form and spin that it starts from were the lowest at this charge in HSE06, in a search of many sites, shapes and spins in our DFT code, on an earlier build, in which this charge is stable for some Fermi levels. That leaves out states whose carrier spreads into the host's bands. Such a search misses a lower form in about 4% of cases. r²SCAN relaxed that start, and moved each light atom (Si#2 and N#1) by ±0.02 Å along three axes. The other force constants began as the perfect supercell's in r²SCAN, with guessed springs for new bonds. Those that a local mode needs were then calculated, by further moves along it, until at least 95% of it lay along calculated moves. That analysis is by our own code. To compare methods, the screened hybrid HSE06 and the GGAs PBEsol and RPBE were each set to relax the defect in that cell, and to move one light atom there along its stiffest axis. All keep that one lattice. Each method's own would change its values. There is no dispersion term, spin–orbit coupling, temperature or zero-point expansion of the lattice.", "lab_check": "For modes of heavier atoms, r²SCAN passed a check against 45 measured lines in semiconductors, with none in an oxide. It found no mode for one. Its harmonic values of the rest were 2.0% off on average and 9% at worst, and its changes between defects in one host were 8% off, with the right sign in 269 of the 270 that were over 3%. HSE06 was about 2% off, and PBEsol and RPBE 3 to 4% too low. Over both H and heavier atoms, 45 isotope shifts were 4.6% off. Most of the measured lines were read in abstracts, reviews and tables, and no mode in a gap of the host's bands was among them.", "known_error": "In 95 defects in oxides, nitrides and other crystals with wide gaps, a cell of about twice this size changed local modes by 0.5% on average and 2.6% at most, but for one that relaxed otherwise. A 2×2×2 k-mesh changed those of about 120 defects by 0.2% on average and 3% at most. Harder PAW files at 950 eV changed 115 defects' modes by 0.5% on average and 7% at most. Moving every atom changed three defects' by at most 0.2%. A mode near a band's edge can count as local in one cell and not in another, and one can be missed if it's weakly localised, above all in a gap, or if it lies mostly on a displaced neighbour. Under 1,000 cm⁻¹ HSE06's values, which come from its forces, are now and then rough. ", "definitions": "A local mode here lies outside the perfect crystal's phonon bands (over 1% above their top, or in a gap and 2.5% clear of them), and has at least 30% of its kinetic energy on the light atoms and their neighbours. The defect's other atoms may have modes of their own, which are given apart, and only where they were calculated and lie over 2% above the bands. The point group is that of the atoms within about 3 Å of the defect, to 0.05 Å. Modes that it makes degenerate are given as one, at their mean, since the cell's shape and its k-points can split them, and can lower the point group too. Wavenumbers are harmonic unless they're called anharmonic, and are for each element's commonest isotope. Whether a mode shows in infrared absorption or Raman scattering isn't calculated. A light atom's force constants and own wavenumbers are with every other atom held, along its three principal axes, and aren't lines of a spectrum. Its quartiles are those of the wavenumbers among which its kinetic energy along that axis is shared once all atoms move. Inside the host's bands these are rough, since they rest mostly on the perfect crystal's force constants, and are no sharp lines. A small v is a vacancy.", "structure_in_r²SCAN": {"shape": "One N lies on a 3-fold site of O, with 1 Si at 1.72 Å and 2 Al at 1.86 to 1.96 Å. One Si lies on a 4-fold site of Al, with 3 O at 1.64 to 1.67 Å and 1 N at 1.72 Å. Those two atoms are 1.72 Å apart.", "point_group": "C1", "atoms_Å": {"N#1": "0.000 0.000 0.000", "Si#2": "-0.917 -1.420 -0.303", "O#3": "-1.300 -1.395 -1.900", "O#4": "-0.033 -2.784 -0.040", "O#5": "-2.135 -1.416 0.838", "Al#6": "-0.953 1.568 -0.304", "Al#7": "1.932 0.063 0.328"}, "largest_force_left_eV/Å": 0.007}, "electrons_in_r²SCAN": {"net_spin_μB": 1, "moments_in_the_atoms'_spheres_μB": {"N#1": 0.6}, "least_gap_within_one_spin_at_the_k_point_eV": 2.0, "energies_of_other_net_spins_above_it_unrelaxed_eV": {"3 μB": 6.28}}, "top_of_the_host's_phonon_bands_in_r²SCAN": "955 cm⁻¹, from the force constants of a perfect cell of 190 sites. Those lack the long-range field of the longest longitudinal optical waves, which may lie higher, or in a gap. Without that field a gap among the optical bands can also close, and a mode in it then isn't listed.", "local_modes": "In r²SCAN none was found about Si#2 and N#1, whose motion is shared among the host's own modes, or only weakly localised.", "light_atoms_in_r²SCAN": [{"atom": "Si#2", "neighbours_Å": {"O#3": 1.643, "O#4": 1.647, "O#5": 1.669, "N#1": 1.717}, "principal_axes": [{"axis": "-0.06 0.99 -0.09", "force_constant_eV/Å²": 45.3, "own_wavenumber_cm⁻¹": 664, "quartiles_cm⁻¹": [340, 580, 920]}, {"axis": "0.04 -0.08 -1.00", "force_constant_eV/Å²": 42.8, "own_wavenumber_cm⁻¹": 645, "quartiles_cm⁻¹": [330, 510, 900]}, {"axis": "1.00 0.06 0.03", "force_constant_eV/Å²": 36.0, "own_wavenumber_cm⁻¹": 592, "quartiles_cm⁻¹": [300, 440, 820]}]}, {"atom": "N#1", "neighbours_Å": {"Si#2": 1.717, "Al#6": 1.86, "Al#7": 1.961}, "principal_axes": [{"axis": "-0.39 -0.91 -0.11", "force_constant_eV/Å²": 33.7, "own_wavenumber_cm⁻¹": 809, "quartiles_cm⁻¹": [630, 910, 950]}, {"axis": "-0.89 0.41 -0.21", "force_constant_eV/Å²": 23.1, "own_wavenumber_cm⁻¹": 670, "quartiles_cm⁻¹": [580, 730, 770]}, {"axis": "-0.23 -0.02 0.97", "force_constant_eV/Å²": 9.21, "own_wavenumber_cm⁻¹": 423, "quartiles_cm⁻¹": [340, 410, 470]}]}], "own_wavenumber_of_N#1_along_its_stiffest_axis": {"by_method_cm⁻¹": {"r²SCAN": 809, "HSE06": 808, "PBEsol": 801, "RPBE": 805}, "methods'_range_as_%_of_their_mean": 0.9}, "bonds_by_method_Å": {"mean from Si#2 to O#3, O#4 and O#5": {"r²SCAN": 1.653, "HSE06": 1.648, "PBEsol": 1.663, "RPBE": 1.662}, "N#1–Si#2": {"r²SCAN": 1.717, "HSE06": 1.72, "PBEsol": 1.715, "RPBE": 1.717}}, "host_crystal": {"primitive_cell_Å": ["0.0000 2.9100 0.0000", "-1.3533 0.0000 5.4554", "5.9045 -1.4550 -0.0128"], "supercell_matrices": {"100 sites": [[-2, 1, 1], [-3, -1, -1], [0, -2, 0]]}}, "run_times": ["r²SCAN relaxation, force constants and local modes, in VASP, in the small cell (100 atoms): 5,110 s on 16 vCPUs (Intel Xeon).", "HSE06 relaxation and displacements, in VASP, in the small cell (100 atoms): 2,271 s on 32 vCPUs (AMD EPYC).", "PBEsol relaxation and displacements, in VASP, in the small cell (100 atoms): 542 s on 16 vCPUs (Intel Xeon).", "RPBE relaxation and displacements, in VASP, in the small cell (100 atoms): 512 s on 16 vCPUs (AMD EPYC).", "r²SCAN single point at another spin, in VASP, in the small cell (100 atoms): 189 s on 16 vCPUs (Intel Xeon)."]}